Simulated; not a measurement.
{"formula": "KNa5Be8O11", "space_group": "P-1", "property": "orbital make-up of the electronic states", "method": {"name": "r²SCAN, with Löwdin's projections of the states", "program": "our DFT code", "known_error": "In our tests on 61 crystals, our DFT code and VASP agreed within 0.05 eV on a centre and 1 point on a share nine times in ten, but another choice of orbitals often changes a share by 10 to 60% of itself, and typically moves a centre by 0.1 eV, or by 0.3 for an early metal's d and 0.7 for a metal's p."}, "notes": ["Our DFT code projects the states on free atoms' orbitals, made orthogonal by Löwdin's method, and our own script averages over energy, so counts and shares are approximate.", "A shell's centre is the mean energy of the middle 80% of its filled states, over all its element's atoms, and its marks are the means around their 10% and 90% points. Its count includes its share of the bonds, so a formally empty shell has one too.", "What a shell has below the lowest energy that is counted, as in the 2s bands of N, O and F, is left out, so its count can be short.", "Energies are from the valence-band top, and states are counted down to −12 eV, or −17 for K 3p. A shell may have gaps between its marks, so its centre is a mean and needn't be a level. Weight in a distant band can pull a mark far out, and the centre too.", "The shares of the highest filled and the lowest empty state are means over any states that are degenerate with them. Those within 0.3 eV can differ, since a flatter band nearby can outweigh that state.", "The remaining notes are on the crystal's structure and ground state.", "The gap in r²SCAN is typically 20 to 30% too narrow, by our tests."], "caution": "Some of these results are doubtful; see the notes after them.", "values": {"filled_shells": {"K 3p": {"electrons_per_atom": 5.9, "centre_eV": -11.95, "lower_mark_eV": -12.0, "upper_mark_eV": -11.9}, "O 2p": {"electrons_per_atom": 5.1, "centre_eV": -1.93, "lower_mark_eV": -4.2, "upper_mark_eV": -0.4}}, "shares_within_0.3_eV_of_the_valence_band_top_percent": {"O 2p": 96, "the rest": 4}, "shares_within_0.3_eV_of_the_conduction_band_bottom_percent": {"O 2p": 6, "the rest": 94}, "shares_of_the_highest_filled_state_percent": {"O 2p": 97, "the rest": 3}, "shares_of_the_lowest_empty_state_percent": {"O 2p": 3, "the rest": 97}}, "structure": {"cell": {"a": 6.398, "b": 9.42, "c": 10.409, "alpha": 64.45, "beta": 88.8, "gamma": 70.26}, "sites": [["K", "2i", 0.2564, 0.2302, 0.0617], ["Na", "2i", 0.2324, 0.7348, 0.5388], ["Na", "2i", 0.249, 0.9458, 0.9753], ["Na", "2i", 0.2545, 0.4451, 0.4829], ["Na", "2i", 0.3732, 0.1393, 0.3698], ["Na", "2i", 0.4073, 0.6382, 0.8586], ["Be", "2i", 0.0022, 0.593, 0.7537], ["Be", "2i", 0.0509, 0.9124, 0.7321], ["Be", "2i", 0.1182, 0.7838, 0.2684], ["Be", "2i", 0.1609, 0.2846, 0.7621], ["Be", "2i", 0.229, 0.6112, 0.1418], ["Be", "2i", 0.2827, 0.1099, 0.6494], ["Be", "2i", 0.4085, 0.8434, 0.2962], ["Be", "2i", 0.455, 0.3454, 0.7865], ["O", "2i", 0.0214, 0.7655, 0.1328], ["O", "2i", 0.0264, 0.7598, 0.7249], ["O", "2i", 0.0626, 0.2656, 0.6253], ["O", "2i", 0.1433, 0.9609, 0.2362], ["O", "2i", 0.1904, 0.4625, 0.7226], ["O", "2i", 0.2166, 0.4341, 0.2], ["O", "2i", 0.2833, 0.9286, 0.7229], ["O", "2i", 0.3782, 0.6572, 0.3345], ["O", "2i", 0.4216, 0.1551, 0.8248], ["O", "2i", 0.4398, 0.6442, 0.0818], ["O", "2i", 0.4832, 0.1482, 0.5724]], "relaxed_in": "r²SCAN", "starting_structure": "a guess, made by putting other elements into another crystal's structure, and relaxing or resizing it with learned potentials"}, "ground_state": {"method": "r²SCAN", "program": "our DFT code", "energy_above_hull_meV_per_atom": 0, "magnetic_order": "none"}, "notes_on_the_results": {"notes": ["The highest energy at which K 3p holds most of the states is −11.86 eV, and the next band begins 6.85 eV above that.", "The rest of the states lies in shells that aren't named, such as most elements' outer s, or in no orbital, as between the atoms. At the conduction-band bottom it is so large that the named shells are a poor description. Most metals' empty p shells aren't projected on, so their neighbours' counts and shares take in part of that weight."]}, "run_times": {"this_property": ["Our DFT code, r²SCAN single point with density of states (50 atoms, 60 k-points, 420-point k-mesh for the density of states): 4.2 min on 16 vCPUs (Intel Xeon)."]}}